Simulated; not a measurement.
{"formula": "CaPt3Si", "space_group": "I4mm", "property": "plasma frequency and Fermi velocity", "method": {"name": "r²SCAN", "program": "The DFT code and BoltzTraP2 26.3.1", "known_error": "In our tests on 28 metals, its plasma frequencies missed the measured ones by 13% in the median and were mostly too high, most of all in the magnets Fe and FeSn, at 1.7 and 2.6 times the measured."}, "notes": ["BoltzTraP2 interpolated the bands from 210 irreducible k-points. The sums over the Fermi surface are at 300 K, without spin–orbit coupling. The plasma frequency is Drude's, unscreened. All electrons are taken to have one mean free path λ, which isn't calculated. Correlations that make electrons heavier are left out."], "values": {"plasma_frequency_eV": 3.18, "rms_fermi_velocity_1e5_m_per_s": 5.74, "resistivity_times_mean_free_path_1e-16_ohm_m2": 31.4, "lowest_plasma_frequency_eV": 3.16, "highest_plasma_frequency_eV": 3.22, "resistivity_times_mean_free_path_along_best_axis_1e-16_ohm_m2": 29.5, "resistivity_times_mean_free_path_along_worst_axis_1e-16_ohm_m2": 35.9}, "structure": {"cell": {"a": 4.048, "c": 10.847}, "sites": [["Ca", "2a", 0, 0, 0], ["Pt", "2a", 0, 0, 0.4239], ["Pt", "4b", 0, 0.5, 0.2464], ["Si", "2a", 0, 0, 0.6312]], "relaxed_in": "r²SCAN", "starting_structure": "a guess, made by putting other elements into another crystal's structure, and relaxing or resizing it with learned potentials"}, "ground_state": {"method": "r²SCAN", "program": "dft", "energy_above_hull_meV_per_atom": 0, "magnetic_order": "none"}, "notes_on_the_results": {"notes": ["The plasma frequency is 3.16 eV in the ab plane and 3.22 along c, with a root mean square of 3.18. On their own k-mesh, these sums have 0.21 states per eV and atom at the Fermi level.", "The resistivity times λ is 29.5 × 10⁻¹⁶ Ω m² in the ab plane and 35.9 along c, with a harmonic mean of 31.4."]}, "run_times": {"this_property": ["r²SCAN single point with band energies, 3 runs (5 atoms, 512 k-points): from 16 s (bands at 89 k-points) to 30 s (bands at 320 k-points) on 4 vCPUs (AMD EPYC), summing to 69 s.", "BoltzTraP2, band interpolation and Boltzmann transport, 2 runs (5 atoms, 4 bands): 7 s (89 irreducible k-points) and 7 s (210 irreducible k-points) on 4 vCPUs (Intel Xeon).", "Together these used 5.5 vCPU-minutes."]}}